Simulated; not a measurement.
{"formula": "YMn6Si6", "space_group": "P6/mmm", "property": "magnetic ground state among collinear orders", "method": {"name": "r²SCAN", "program": "dft", "known_error": "On metals of V to Ni other than oxides and halides in our tests, it told rightly whether a magnet has a net moment or is an antiferromagnet in 82 of 96, made strong magnets' net moments 14% too large on average, and gave moments to 13 of 22 that have no magnetic order. Its competing phases and elements may have used any of our builds. Put on one zero, their energies agreed within 0.13 meV per atom in nine of ten, but about one magnetic run in fifty ended in another state."}, "notes": ["The moments are spins alone, and a site's is that within a sphere whose radius is about 0.4 of its atom's shortest bond.", "A label such as Si2 counts that element's sites, in the structure's order.", "Plain r²SCAN's moments in the antiferromagnetic metals that we tested were about right where the measured ones are large, but 1 to 2 μB too high where those are about 2 μB or less. Plain r²SCAN also gives moments, small or large, to many metals that have no magnetic order."], "caution": "Some of these results are doubtful; see the notes after them.", "values": {"magnetic_order": "antiferromagnetic", "kind_of_order_is_decided_in_this_method": true, "net_moment_μB_per_formula_unit": 0.0, "site_moments_μB": {"Mn": [2.25, -2.25], "Si2": [0.13, -0.13], "Si3": [0.12, -0.12]}, "list_of_orders": [{"order": "the ground state's order (spins opposed in none of the Mn–Mn pairs at 2.52 Å, none at 3.92 Å and all at 4.00 Å)", "energy_meV_per_magnetic_atom": -11.1}, {"order": "parallel spins", "energy_meV_per_magnetic_atom": 0}, {"order": "spins opposed in none of the Mn–Mn pairs at 2.52 Å, all at 3.92 Å and none at 4.00 Å", "energy_meV_per_magnetic_atom": 25}, {"order": "spins opposed in none of the Mn–Mn pairs at 2.52 Å, all at 3.92 Å and all at 4.00 Å", "energy_meV_per_magnetic_atom": 42}, {"order": "spins opposed in all of the Mn–Mn pairs at 2.52 Å, all at 3.92 Å and all at 4.00 Å (2.6 μB on only 2/3 of the Mn)", "energy_meV_per_magnetic_atom": 141}]}, "structure": {"cell": {"a": 5.053, "c": 7.89}, "sites": [["Y", "1a", 0, 0, 0], ["Mn", "6i", 0.5, 0, 0.2521], ["Si", "2c", "1/3", "2/3", 0], ["Si", "2d", "1/3", "2/3", 0.5], ["Si", "2e", 0, 0, 0.3497]], "relaxed_in": "r²SCAN", "starting_structure": "a guess, made by putting other elements into another crystal's structure, and relaxing or resizing it with learned potentials"}, "ground_state": {"method": "r²SCAN", "program": "dft", "energy_above_hull_meV_per_atom": 45}, "notes_on_the_results": {"notes": ["By their coarse meshes of k-points, the list's energies can be several meV off.", "Spins are parallel out to 3.91 Å, and opposed in all of the Mn–Mn pairs at 3.98 Å and in none at 4.38 Å. The spins form (001) layers 4.0 Å apart, two up and two down.", "This is the lowest state found from 19 collinear starts. The list's distances and energies, per Mn, are from rougher runs with fewer k-points, on the structure relaxed from parallel spins. With the two compared states relaxed and with the full k-points, this state lies 13.3 meV per Mn below parallel spins. The list leaves out further states, from +99 up."]}}